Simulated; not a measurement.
{"material": "P4/mbm Hf₃Si₂(100) on R-3m Ba₂NF(10-14)", "family": "metals on semiconductors and insulators", "design": {"substrate": "Ba2NF", "film": "Hf3Si2", "fit": 1}, "method": "One abrupt interface between two stoichiometric slabs in vacuum, at 0 K, with the film strained to the substrate. Indices are on the axes of each space group's standard setting. Each crystal was relaxed beforehand in r²SCAN+rVV10 in VASP. The learned potential PET-MAD ranked its faces and endings, and with D3 chose the arrangement, and but for magnetic metals and some other magnets set the film's thinning and inner displacements and each slab's far face, which DFT holds as they are. r²SCAN+rVV10 in our DFT code (PAW, 480 eV, dipole correction) relaxed up to 6 Å on each side of the interface, and the same atoms of each slab alone, for up to three pairs of endings. The values are those of the pair with the highest work of separation less the cost of its two cuts, which is the potential's less what the bare slabs gain in DFT. Band edges are those of the unstrained bulk crystals in HSE06, plus any spin–orbit shift from r²SCAN in VASP, lined up by the atoms' potentials in each slab's middle, and followed to the interface along any field there.", "check_against_measurements": {"summary": "The barriers were compared with published measurements on 249 pairs, whatever face was measured and with a pair's two barriers related by its measured gap, and were 0.45 eV off for electrons and 0.53 for holes (root mean square), with the largest misses on wide gaps. Their differences between two substrates under one metal beat predicting none, though for electrons only narrowly without the gaps of over 5 eV, but those between two metals on one substrate didn't: they were 0.44 eV off against 0.38, though 70% of those measured at 0.2 eV or more had the right sign. The works were compared with those of 62 pairs, mostly from liquid drops on ceramics or glass and then raised by 28% (the median by which the solid metals' calculated surface energies exceed their liquids' measured surface tensions), and were 0.76 J/m² too high on average, most of all on nitrides, SiC and diamond, and their differences were worse than predicting none (1.04 against 0.54 J/m²). The dipole is unchecked. Where two metals' barriers were calculated to differ by 0.65 eV or more, the measured difference was typically a third of that, so a ranking of metals is the calculation's, and may not hold in real contacts. The 25 electron barriers that were calculated at 0.6 eV or less, with 1.5 eV or more for holes, were 0.5 eV too low on average. About a fifth of the library was added after this comparison: most of its magnets, ordered alloys and semimetals, every crystal of over 24 atoms, and those with Pr, Nd or a noble gas. Eleven electron barriers with those metals, seven of them Cr's, were then 0.77 eV off, or 0.43 without Cr on BN, which was 2.2 eV too low. Three more were stopped unfinished.", "properties": {"electron barrier": {"bar": "missed, with an error in a change of substrate of 0.63 eV, against a bar of 0.40 and 1.31 for predicting no change", "least_change_taken_as_resolved": "0.65 eV"}, "hole barrier": {"bar": "missed, with an error in a change of substrate of 0.80 eV, against a bar of 0.40 and 1.71 for predicting no change", "least_change_taken_as_resolved": "0.8 eV"}}, "failed": {"a barrier's change between two metals on one substrate": "an error of 0.44 eV, against a bar of 0.40 and 0.38 for predicting no change", "work of separation": "an error in a change of 1.04 J/m², against a bar of 0.45 and 0.54 for predicting no change"}}, "known_limit": "Against measurements of liquid metals on crystals with a gap, this method's works of separation did worse than predicting no change. They are those of ideal, clean faces, and can be many times the measured ones, above all on diamond, SiC and nitrides. Our DFT code often warns that a k-mesh, which is shifted off Γ, lacks the crystal's symmetry. For 107 bulk crystals with that warning, the HSE06 gaps were within 0.1 eV of VASP's. Its effect on the slabs is untested.", "warnings": ["Nothing tests how far the two crystals would react in time, or whether this interface could be grown. Other faces, endings or oxygen contents can give very different values."], "caution": "Some of these results are doubtful; see the notes after them.", "substrate": {"formula": "Ba2NF", "space_group": "R-3m", "lattice_lengths_A": [3.977, 3.977, 19.709], "face": "(10-14)", "cells_in_the_ending": 1, "outer_planes_before_relaxing": "Ba₂NF, Ba₂NF at 2.9 Å", "on_the_relaxed_bare_face": "each element's outermost atom lies at a depth of 0.0 Å for Ba, 0.2 Å for F and 0.4 Å for N", "hse06_gap_eV": 1.84, "r2scan_rvv10_gap_without_spin_orbit_coupling_eV": 1.1, "spin_orbit_coupling_included": true, "bare_ionisation_energy_eV": 2.83, "bare_electron_affinity_eV": 1.0}, "film": {"formula": "Hf3Si2", "space_group": "P4/mbm", "lattice_lengths_A": [6.986, 6.986, 3.644], "face": "(100)", "cells_in_the_ending": 1, "outer_planes_before_relaxing": "Hf, Si at 0.9 Å, Hf at 1.2 Å, Hf at 2.3 Å", "on_the_relaxed_bare_face": "each element's outermost atom lies at a depth of 0.0 Å for Hf and 0.7 Å for Si", "note": "The lattice lengths are the unstrained crystal's, and the bare levels the strained film's.", "bare_work_function_eV": 3.48}, "fit": "5 cells of Hf₃Si₂(100) on 4 of Ba₂NF(10-14), with [01-1] along [1-210], in 127.5 Å² and 228 atoms; the film is strained by +2.0% and −1.8% in the plane and +0.4% along its normal", "values": {"electron_barrier_eV": 0.18, "hole_barrier_eV": 1.66, "work_of_separation_J_per_m2": 1.52, "shortest_distance_across_A": 1.99, "interface_dipole_eV": 2.3}, "standard_errors": {"electron_barrier_eV": 0.2, "hole_barrier_eV": 0.2, "interface_dipole_eV": 0.2}, "definitions": {"electron_barrier_eV": "The substrate's conduction edge less the Fermi level.", "hole_barrier_eV": "The Fermi level less the substrate's valence edge.", "work_of_separation_J_per_m2": "The energy to part the interface into two relaxed slabs, with the film still strained.", "shortest_distance_across_A": "The shortest distance between an atom of the substrate and one of the film.", "interface_dipole_eV": "How far joining raises the film's levels against the substrate's, from where a common vacuum level puts them.", "standard_errors": "Rough allowances for tied endings, a field in a slab, charge in r²SCAN's bands or a semimetal's gap on the k-mesh. They aren't statistical, and leave out the method's own error."}, "search": ["the learned potential PET-MAD, with D3's dispersion, relaxed 48 placings of 3 pairs of endings, and has a work of separation of 1.69 J/m² for this one", "Ba₂NF ends, before relaxing and in one cell of its face, in Ba₂NF, Ba₂NF at 2.9 Å", "Hf₃Si₂ ends, before relaxing and in one cell of its face, in Hf, Si at 0.9 Å, Hf at 1.2 Å, Hf at 2.3 Å"], "other_endings": ["in the same DFT with Hf₃Si₂ ending in Si, Hf at 0.3 Å, Hf at 1.4 Å, Si at 1.8 Å, which ranks 0.22 J/m² behind: electron barrier 0.60 eV, hole barrier 1.24 eV, dipole +2.59 eV and work of separation 1.31 J/m², with a bare work function of 4.18 eV for Hf₃Si₂ and Si–N nearest across (its joined cell's furthest atom, of F, moved 2.18 Å; less sure, for a rearranged joined cell)"], "bonding": "shortest distance across 1.99 Å (Hf–N, the film's atom first); contacts within 1.17 times their covalent radii and 0.7 Å of both atoms' shortest: Hf–N 2.4 per nm² at 1.99–2.05 Å, Hf–F 1.6 per nm² at 2.13–2.16 Å, Si–Ba 4.7 per nm² at 3.19–3.58 Å, Hf–Ba 2.4 per nm² at 3.38–3.91 Å", "structure": {"cell_A": [[7.954, 0.0, 0.0], [0.0, 16.031, 0.0], [0.0, 0.0, 50.4]], "symbols": "Ba N F Ba Ba N F Ba Ba N F Ba Ba N F Ba Ba N F Ba Ba N F Ba Ba N F Ba Ba N F Ba Ba N F Ba Ba N F Ba Ba N F Ba Ba N F Ba Ba N F Ba Ba N F Ba Ba N F Ba Ba N F Ba Ba N F Ba Ba N F Ba Ba N F Ba Ba N F Ba Ba N F Ba Ba N F Ba Ba N F Ba Ba N F Ba Ba N F Ba Ba N F Ba Ba N F Ba Ba N F Ba Ba N F Ba Ba N F Ba Ba N F Ba Ba N F Ba Si Hf Hf Si Hf Si Hf Hf Si Hf Si Hf Hf Si Hf Si Hf Hf Si Hf Si Hf Hf Si Hf Si Hf Hf Si Hf Si Hf Hf Si Hf Si Hf Hf Si Hf Si Hf Hf Si Hf Si Hf Hf Si Hf Si Hf Hf Si Hf Si Hf Hf Si Hf Si Hf Hf Si Hf Si Hf Hf Si Hf Si Hf Hf Si Hf Si Hf Hf Si Hf Si Hf Hf Si Hf Si Hf Hf Si Hf Si Hf Hf Si Hf Si Hf Hf Si Hf", "substrate_atoms": 128, "positions_from_the_learned_potential_A": [[0.0, 0.51, 7.46], [1.99, 2.2, 7.81], [2.0, 6.34, 7.65], [3.97, 4.15, 7.69], [1.98, 2.36, 10.35], [3.98, 4.27, 10.37], [3.98, 0.23, 10.26], [1.99, 6.12, 10.48], [0.0, 4.28, 13.18], [1.99, 6.17, 13.26], [1.99, 2.16, 13.26], [3.98, 0.04, 13.34], [1.99, 6.25, 16.0], [3.98, 0.12, 16.08], [3.98, 4.13, 16.08], [1.99, 2.01, 16.16], [0.0, 0.21, 18.82], [1.99, 2.1, 18.9], [1.99, 6.1, 18.9], [3.98, 3.98, 18.98], [1.99, 2.18, 21.65], [3.98, 4.07, 21.73], [3.98, 0.06, 21.73], [1.99, 5.96, 21.81], [7.88, 4.11, 24.51], [2.04, 6.14, 24.84], [1.93, 2.11, 24.72], [3.82, 7.99, 24.61], [1.69, 6.14, 27.92], [0.48, 0.02, 27.86], [0.12, 3.61, 27.87], [2.57, 1.87, 27.46], [0.0, 8.53, 7.46], [1.99, 10.22, 7.81], [2.0, 14.36, 7.65], [3.97, 12.16, 7.69], [1.98, 10.38, 10.35], [3.98, 12.29, 10.37], [3.98, 8.25, 10.26], [1.99, 14.14, 10.48], [0.0, 12.29, 13.18], [1.99, 14.18, 13.26], [1.99, 10.17, 13.26], [3.98, 8.05, 13.34], [1.99, 14.26, 16.0], [3.98, 8.14, 16.08], [3.98, 12.15, 16.08], [1.99, 10.03, 16.16], [0.0, 8.22, 18.82], [1.99, 10.11, 18.9], [1.99, 14.12, 18.9], [3.98, 12.0, 18.98], [1.99, 10.2, 21.65], [3.98, 12.08, 21.73], [3.98, 8.08, 21.73], [1.99, 13.97, 21.81], [0.03, 12.12, 24.39], [2.04, 14.08, 24.49], [1.98, 9.98, 24.92], [4.17, 15.87, 24.6], [2.04, 14.08, 27.07], [7.32, 7.25, 27.97], [0.04, 11.9, 27.05], [1.79, 9.91, 27.88], [3.98, 0.51, 7.46], [5.97, 2.2, 7.81], [5.98, 6.34, 7.65], [7.95, 4.15, 7.69], [5.96, 2.36, 10.35], [7.95, 4.27, 10.37], [0.01, 0.23, 10.26], [5.96, 6.12, 10.48], [3.98, 4.28, 13.18], [5.97, 6.17, 13.26], [5.97, 2.16, 13.26], [7.95, 0.04, 13.34], [5.97, 6.25, 16.0], [7.95, 0.12, 16.08], [7.95, 4.13, 16.08], [5.97, 2.01, 16.16], [3.98, 0.21, 18.82], [5.97, 2.1, 18.9], [5.97, 6.1, 18.9], [7.95, 3.98, 18.98], [5.97, 2.18, 21.65], [7.95, 4.07, 21.73], [7.95, 0.06, 21.73], [5.97, 5.96, 21.81], [3.88, 4.12, 24.37], [5.91, 6.12, 24.59], [6.15, 1.98, 24.56], [7.87, 7.75, 24.8], [5.19, 5.97, 27.09], [4.21, 15.81, 27.12], [4.59, 3.47, 26.88], [6.09, 1.42, 27.67], [3.98, 8.53, 7.46], [5.97, 10.22, 7.81], [5.98, 14.36, 7.65], [7.95, 12.16, 7.69], [5.96, 10.38, 10.35], [7.95, 12.29, 10.37], [0.01, 8.25, 10.26], [5.96, 14.14, 10.48], [3.98, 12.29, 13.18], [5.97, 14.18, 13.26], [5.97, 10.17, 13.26], [7.95, 8.05, 13.34], [5.97, 14.26, 16.0], [7.95, 8.14, 16.08], [7.95, 12.15, 16.08], [5.97, 10.03, 16.16], [3.98, 8.22, 18.82], [5.97, 10.11, 18.9], [5.97, 14.12, 18.9], [7.95, 12.0, 18.98], [5.97, 10.2, 21.65], [7.95, 12.08, 21.73], [7.95, 8.08, 21.73], [5.97, 13.97, 21.81], [4.02, 12.17, 24.4], [6.11, 14.03, 24.53], [5.98, 9.98, 24.78], [0.06, 15.86, 24.6], [6.05, 13.95, 27.61], [4.04, 8.64, 27.94], [3.47, 12.08, 27.92], [6.31, 9.85, 27.53], [0.67, 7.58, 42.94], [3.16, 6.82, 42.54], [0.11, 5.29, 41.63], [3.77, 9.13, 41.29], [1.37, 7.93, 40.33], [6.94, 6.72, 39.54], [4.26, 7.38, 39.17], [1.06, 5.77, 38.09], [2.16, 8.32, 37.76], [6.15, 6.33, 36.89], [0.6, 7.54, 36.02], [3.28, 6.89, 35.67], [0.11, 5.27, 34.63], [3.78, 9.14, 34.27], [1.39, 7.94, 33.46], [6.98, 6.76, 32.58], [4.28, 7.33, 32.24], [1.16, 5.73, 31.34], [2.08, 8.22, 30.87], [6.62, 6.68, 29.78], [2.26, 4.37, 42.94], [4.75, 3.61, 42.54], [1.7, 2.08, 41.63], [5.36, 5.92, 41.29], [2.96, 4.72, 40.33], [0.57, 3.52, 39.54], [5.85, 4.17, 39.17], [2.65, 2.56, 38.09], [3.75, 5.11, 37.76], [7.74, 3.12, 36.89], [2.19, 4.33, 36.02], [4.87, 3.68, 35.67], [1.68, 2.05, 34.61], [5.4, 5.93, 34.28], [3.02, 4.69, 33.4], [0.58, 3.48, 32.56], [5.89, 4.23, 32.17], [2.66, 2.62, 31.13], [3.81, 5.14, 30.68], [7.84, 3.27, 29.93], [3.85, 1.16, 42.94], [6.34, 0.41, 42.54], [3.29, 14.91, 41.63], [6.95, 2.72, 41.29], [4.55, 1.52, 40.33], [2.16, 0.31, 39.54], [7.44, 0.97, 39.17], [4.24, 15.38, 38.09], [5.34, 1.91, 37.76], [1.38, 15.95, 36.89], [3.78, 1.13, 36.02], [6.46, 0.47, 35.67], [3.26, 14.9, 34.59], [6.95, 2.73, 34.26], [4.54, 1.52, 33.37], [2.14, 0.33, 32.48], [7.38, 0.98, 32.18], [4.2, 15.41, 31.03], [5.3, 1.99, 30.75], [1.0, 16.02, 29.77], [5.45, 13.99, 42.94], [7.93, 13.23, 42.54], [4.88, 11.7, 41.63], [0.59, 15.54, 41.29], [6.15, 14.34, 40.33], [3.75, 13.14, 39.54], [1.08, 13.79, 39.17], [5.83, 12.18, 38.09], [6.93, 14.73, 37.76], [2.97, 12.74, 36.89], [5.37, 13.95, 36.02], [0.09, 13.3, 35.67], [4.86, 11.7, 34.6], [0.58, 15.55, 34.23], [6.12, 14.36, 33.4], [3.75, 13.16, 32.49], [1.05, 13.8, 32.12], [5.86, 12.16, 31.19], [6.81, 14.72, 30.8], [3.11, 12.57, 29.95], [7.04, 10.78, 42.94], [1.57, 10.03, 42.54], [6.48, 8.5, 41.63], [2.18, 12.34, 41.29], [7.74, 11.13, 40.33], [5.34, 9.93, 39.54], [2.67, 10.58, 39.17], [7.42, 8.97, 38.09], [0.57, 11.53, 37.76], [4.56, 9.53, 36.89], [6.96, 10.74, 36.02], [1.68, 10.09, 35.67], [6.46, 8.49, 34.63], [2.18, 12.35, 34.23], [7.73, 11.17, 33.38], [5.33, 9.92, 32.55], [2.66, 10.56, 32.15], [7.49, 9.05, 31.27], [0.58, 11.55, 30.66], [4.4, 9.1, 29.87]], "relaxed_positions_A": [[0.0, 0.51, 7.46], [1.99, 2.2, 7.81], [2.0, 6.34, 7.65], [3.97, 4.15, 7.69], [1.98, 2.36, 10.35], [3.98, 4.27, 10.37], [3.98, 0.23, 10.26], [1.99, 6.12, 10.48], [0.0, 4.28, 13.18], [1.99, 6.17, 13.26], [1.99, 2.16, 13.26], [3.98, 0.04, 13.34], [1.99, 6.25, 16.0], [3.98, 0.12, 16.08], [3.98, 4.13, 16.08], [1.99, 2.01, 16.16], [0.0, 0.21, 18.82], [1.99, 2.1, 18.9], [1.99, 6.1, 18.9], [3.98, 3.98, 18.98], [1.99, 2.18, 21.65], [3.98, 4.07, 21.73], [3.98, 0.06, 21.73], [1.99, 5.96, 21.81], [7.85, 4.13, 24.63], [1.98, 6.13, 24.58], [1.9, 2.12, 24.66], [3.84, 8.03, 24.63], [1.69, 6.31, 28.04], [0.57, 0.17, 27.85], [0.14, 3.59, 27.82], [2.63, 1.92, 27.45], [0.0, 8.53, 7.46], [1.99, 10.22, 7.81], [2.0, 14.36, 7.65], [3.97, 12.16, 7.69], [1.98, 10.38, 10.35], [3.98, 12.29, 10.37], [3.98, 8.25, 10.26], [1.99, 14.14, 10.48], [0.0, 12.29, 13.18], [1.99, 14.18, 13.26], [1.99, 10.17, 13.26], [3.98, 8.05, 13.34], [1.99, 14.26, 16.0], [3.98, 8.14, 16.08], [3.98, 12.15, 16.08], [1.99, 10.03, 16.16], [0.0, 8.22, 18.82], [1.99, 10.11, 18.9], [1.99, 14.12, 18.9], [3.98, 12.0, 18.98], [1.99, 10.2, 21.65], [3.98, 12.08, 21.73], [3.98, 8.08, 21.73], [1.99, 13.97, 21.81], [0.02, 12.11, 24.4], [2.03, 14.13, 24.42], [1.97, 10.02, 24.78], [4.18, 15.92, 24.57], [1.99, 14.14, 27.1], [7.24, 7.19, 28.0], [-0.0, 11.96, 27.02], [1.85, 10.03, 27.87], [3.98, 0.51, 7.46], [5.97, 2.2, 7.81], [5.98, 6.34, 7.65], [7.95, 4.15, 7.69], [5.96, 2.36, 10.35], [7.95, 4.27, 10.37], [0.01, 0.23, 10.26], [5.96, 6.12, 10.48], [3.98, 4.28, 13.18], [5.97, 6.17, 13.26], [5.97, 2.16, 13.26], [7.95, 0.04, 13.34], [5.97, 6.25, 16.0], [7.95, 0.12, 16.08], [7.95, 4.13, 16.08], [5.97, 2.01, 16.16], [3.98, 0.21, 18.82], [5.97, 2.1, 18.9], [5.97, 6.1, 18.9], [7.95, 3.98, 18.98], [5.97, 2.18, 21.65], [7.95, 4.07, 21.73], [7.95, 0.06, 21.73], [5.97, 5.96, 21.81], [3.84, 4.14, 24.36], [5.87, 6.15, 24.54], [6.21, 1.95, 24.42], [7.89, 7.77, 24.77], [5.14, 5.97, 27.12], [4.18, 15.77, 27.06], [4.77, 3.4, 26.71], [6.15, 1.38, 27.71], [3.98, 8.53, 7.46], [5.97, 10.22, 7.81], [5.98, 14.36, 7.65], [7.95, 12.16, 7.69], [5.96, 10.38, 10.35], [7.95, 12.29, 10.37], [0.01, 8.25, 10.26], [5.96, 14.14, 10.48], [3.98, 12.29, 13.18], [5.97, 14.18, 13.26], [5.97, 10.17, 13.26], [7.95, 8.05, 13.34], [5.97, 14.26, 16.0], [7.95, 8.14, 16.08], [7.95, 12.15, 16.08], [5.97, 10.03, 16.16], [3.98, 8.22, 18.82], [5.97, 10.11, 18.9], [5.97, 14.12, 18.9], [7.95, 12.0, 18.98], [5.97, 10.2, 21.65], [7.95, 12.08, 21.73], [7.95, 8.08, 21.73], [5.97, 13.97, 21.81], [4.02, 12.21, 24.47], [6.09, 14.0, 24.44], [5.97, 10.0, 24.65], [0.07, 15.89, 24.64], [5.95, 13.88, 27.64], [4.09, 8.65, 27.87], [3.54, 12.19, 27.84], [6.41, 9.73, 27.47], [0.68, 7.58, 42.95], [3.17, 6.83, 42.55], [0.12, 5.3, 41.64], [3.78, 9.14, 41.3], [1.38, 7.94, 40.35], [6.95, 6.73, 39.56], [4.27, 7.39, 39.18], [1.07, 5.78, 38.1], [2.17, 8.33, 37.77], [6.16, 6.34, 36.9], [0.61, 7.55, 36.04], [3.29, 6.89, 35.69], [0.12, 5.29, 34.62], [3.79, 9.14, 34.27], [1.39, 7.96, 33.45], [6.97, 6.77, 32.57], [4.3, 7.35, 32.23], [1.18, 5.74, 31.33], [2.1, 8.27, 30.83], [6.57, 6.6, 29.84], [2.27, 4.38, 42.95], [4.76, 3.62, 42.55], [1.71, 2.09, 41.64], [5.37, 5.93, 41.3], [2.97, 4.73, 40.35], [0.58, 3.53, 39.56], [5.86, 4.18, 39.18], [2.66, 2.57, 38.1], [3.76, 5.12, 37.77], [7.75, 3.13, 36.9], [2.2, 4.34, 36.04], [4.88, 3.69, 35.69], [1.69, 2.07, 34.61], [5.4, 5.94, 34.28], [3.02, 4.7, 33.4], [0.58, 3.5, 32.56], [5.9, 4.23, 32.18], [2.67, 2.62, 31.13], [3.86, 5.15, 30.64], [7.85, 3.34, 29.92], [3.87, 1.17, 42.95], [6.35, 0.42, 42.55], [3.3, 14.92, 41.64], [6.96, 2.73, 41.3], [4.57, 1.53, 40.35], [2.17, 0.32, 39.56], [7.45, 0.98, 39.18], [4.25, 15.39, 38.1], [5.35, 1.92, 37.77], [1.39, 15.96, 36.9], [3.79, 1.14, 36.04], [6.47, 0.48, 35.69], [3.27, 14.92, 34.58], [6.95, 2.74, 34.27], [4.56, 1.52, 33.38], [2.14, 0.34, 32.48], [7.39, 1.01, 32.2], [4.19, 15.4, 31.04], [5.32, 2.01, 30.73], [1.02, 16.09, 29.79], [5.46, 14.0, 42.95], [7.94, 13.24, 42.55], [4.9, 11.71, 41.64], [0.6, 15.55, 41.3], [6.16, 14.35, 40.35], [3.76, 13.15, 39.56], [1.09, 13.8, 39.18], [5.84, 12.19, 38.1], [6.94, 14.74, 37.77], [2.98, 12.75, 36.9], [5.38, 13.96, 36.04], [0.1, 13.31, 35.69], [4.87, 11.7, 34.6], [0.59, 15.55, 34.24], [6.14, 14.36, 33.41], [3.77, 13.15, 32.5], [1.08, 13.8, 32.12], [5.91, 12.18, 31.16], [6.81, 14.76, 30.79], [3.17, 12.54, 29.94], [7.05, 10.79, 42.95], [1.58, 10.04, 42.55], [6.49, 8.51, 41.64], [2.19, 12.35, 41.3], [7.75, 11.14, 40.35], [5.36, 9.94, 39.56], [2.68, 10.59, 39.18], [7.43, 8.98, 38.1], [0.58, 11.54, 37.77], [4.57, 9.54, 36.9], [6.97, 10.75, 36.04], [1.7, 10.1, 35.69], [6.47, 8.51, 34.63], [2.19, 12.36, 34.24], [7.73, 11.17, 33.37], [5.35, 9.92, 32.53], [2.69, 10.57, 32.18], [7.49, 9.05, 31.22], [0.65, 11.54, 30.62], [4.42, 9.14, 29.81]], "largest_force_eV_per_A": 0.063}, "notes_on_the_results": {"warnings": ["The Fermi level has reached r²SCAN's own conduction band, whose carriers hold it back, so the barriers are less sure. The edges are read just behind the relaxed atoms.", "The joined cell has rearranged, moving an atom of N in Ba₂NF by 1.3 Å, and another search could end elsewhere."]}, "run_times": ["structure search with the learned potential PET-MAD and D3 (228 atoms): 491 s on 16 vCPUs (AMD EPYC).", "r²SCAN+rVV10 potentials and edges of a bulk crystal in our DFT code (4 atoms): 5 s on 16 vCPUs (AMD EPYC).", "HSE06 band edges of a bulk crystal in our DFT code (4 atoms): 5 s on 16 vCPUs (AMD EPYC).", "r²SCAN+rVV10 relaxation of a slab in our DFT code, 5 runs (100 to 228 atoms): 115 to 2,015 s each on 16 vCPUs (AMD EPYC, Intel Xeon).", "r²SCAN+rVV10 single point of a slab in our DFT code, 2 runs (228 atoms): 382 to 770 s each on 60 vCPUs (AMD EPYC).", "r²SCAN+rVV10 single point of a slab in our DFT code, 3 runs (100 to 128 atoms): 57 to 72 s each on 16 vCPUs (AMD EPYC)."]}